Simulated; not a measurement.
{"formula": "La3Pd7B2", "space_group": "R-3m", "property": "orbital make-up of the electronic states", "method": {"name": "r²SCAN, with Löwdin's projections of the states", "program": "our DFT code", "known_error": "In our tests on 61 crystals, our DFT code and VASP agreed within 0.05 eV on a centre and 1 point on a share nine times in ten, but another choice of orbitals often changes a share by 10 to 60% of itself, and typically moves a centre by 0.1 eV, or by 0.3 for an early metal's d and 0.7 for a metal's p."}, "notes": ["Our DFT code projects the states on free atoms' orbitals, made orthogonal by Löwdin's method, and our own script averages over energy, so counts and shares are approximate.", "A shell's centre is the mean energy of the middle 80% of its filled states, over all its element's atoms, and its marks are the means around their 10% and 90% points. Its count includes its share of the bonds, so a formally empty shell has one too.", "Energies are from the Fermi level, and states are counted down to −12 eV, or −17 for La 5d and B 2p. A shell may have gaps between its marks, so its centre is a mean and needn't be a level. Weight in a distant band can pull a mark far out, and the centre too.", "Densities of states are of both spins, and are converged to about 5%, except beside narrow peaks and in dips. Those at the Fermi level are averaged over about 0.1 eV, so beside a steep edge they take in its tail.", "The rest of the states lies in shells that aren't named, such as most elements' outer s, or in no orbital, as between the atoms. Most metals' empty p shells aren't projected on, so their neighbours' counts and shares take in part of that weight.", "The d shell of La is wide enough to take in part of the neighbours' states, so its weight in the filled states and at the Fermi level can be too high.", "The f shell of La is empty in the free atom, so its count is mixed in from other states, and its weight in the filled states and at the Fermi level depends much on the projection."], "values": {"filled_shells": {"La 5d": {"electrons_per_atom": 2.1, "centre_eV": -2.68, "lower_mark_eV": -5.5, "upper_mark_eV": -0.3}, "La 4f": {"electrons_per_atom": 0.2, "centre_eV": -2.34, "lower_mark_eV": -4.7, "upper_mark_eV": -0.2}, "Pd 4d": {"electrons_per_atom": 9.1, "centre_eV": -3.72, "lower_mark_eV": -5.6, "upper_mark_eV": -2.2}, "B 2p": {"electrons_per_atom": 2.4, "centre_eV": -4.36, "lower_mark_eV": -6.3, "upper_mark_eV": -0.7}}, "states_at_the_fermi_level_per_eV_per_atom": 0.57, "mean_states_per_eV_per_atom_in_ranges_from_the_fermi_level": {"−1.5 to 0 eV": 0.38, "−0.3 to 0 eV": 0.5, "0 to 0.3 eV": 0.66, "0 to 1.5 eV": 0.77}, "shares_at_the_fermi_level_percent": {"La 5d": 39, "Pd 4d": 28, "B 2p": 12, "La 4f": 5, "the rest": 16}, "states_at_the_fermi_level_per_eV_per_atom_of_its_element": {"La 5d": 0.88, "La 4f": 0.11, "Pd 4d": 0.28, "B 2p": 0.41}}, "structure": {"cell": {"a": 5.578, "c": 23.182}, "sites": [["La", "3a", 0, 0, 0], ["La", "6c", 0, 0, 0.1444], ["Pd", "3b", 0, 0, 0.5], ["Pd", "18h", 0.1665, 0.8335, 0.398], ["B", "6c", 0, 0, 0.3315]], "relaxed_in": "r²SCAN", "starting_structure": "a guess, made by putting other elements into a structure that a learned potential had relaxed, and scaling its cell"}, "ground_state": {"method": "r²SCAN", "program": "our DFT code", "energy_above_hull_meV_per_atom": 121, "magnetic_order": "none"}, "notes_on_the_results": {"notes": ["Within 1.5 eV of the Fermi level the density of states, per eV and atom and averaged over about 0.1 eV, is highest (1.11) at the upper end of that range. Within 1.5 eV of the Fermi level it is lowest (0.24) at −1.10 eV."]}, "run_times": {"this_property": ["Our DFT code, r²SCAN single point with density of states (12 atoms, 8×8×8 k-mesh, 14×14×14 k-mesh for the density of states): 60 s on 16 vCPUs (Intel Xeon)."]}}